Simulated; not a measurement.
{"series": "Thermal ALD on γ-TiAl(110) from Ti(N(CH3)2)4", "what_changes": "the co-reactant", "about": "These values are gathered from the members' own records, and the series may have further members that aren't given here. A pair of members is compared in the methods that have both. The methods disagree on it if two put it in opposite orders, each by more than any stated margin, and it's otherwise too close to tell if one is within that margin. Signs are counted likewise. A percentage is null where the mean size is within the margin. Agreement between methods doesn't show that they're right.", "quantities": [{"quantity": "the width of the film's window of self-limited growth up to 400 °C, in K (25 for each temperature in it)", "methods_and_checks": ["Our own mean-field simulations of thermal ALD on one face of the film, every 25 °C from 50 to 650 °C, with rate constants from plane-wave DFT: rev-vdW-DF2's structures and vibrations, and each functional's single points. Doses are 10 Pa of the precursor for 2 s and 100 Pa of each co-reactant for 10 s. optB88-vdW is close kin to rev-vdW-DF2, and RPBE has no dispersion, which can give a molecule a false barrier to landing. The model has only the film's own surface and buries free carbon only where a quantity says so, so it can miss the decomposition that ends a real window. It assumes that by-products never return, so that an uphill cycle can run, that a dose of Si or B limits itself, and that just one layer of a compound film can react in a cycle, and mixes freely. It also assumes that H and a co-reactant's own species don't crowd the precursor's, though in DFT's layers they do. Many windows rest on that, so a note gives rev-vdW-DF2's value with shared crowding where it differs. Each cycle has its own list of steps, whose choice can change a carbon-bearing precursor's growth hundreds of times, and decide whether there is any. A full layer can jam, since a step's products need their whole size in it, which can give a false lack of growth. Growth can be very sensitive to those sizes: making one residue 7% smaller cut one cycle's a hundredfold, and giving fragments that differ only in H their own sizes, in place of one, moved some onsets by over 200 K, in several functionals alike. Growth counts as the film's where it's near its composition, the precursor doesn't go on depositing with its residues, and no one foreign solid stays favoured, with over one atom a nm² of its foreign elements on the face, through all the doses (in unlimited growth, the precursor's) of the last cycle, or of most of the last ones where they swing. One usually is after some dose, so a real film may be impure. Growth doesn't count as self-limited where a longer dose of the precursor, or of a co-reactant with Al or Zn, was found to raise the deposit steeply, to several layers. All four functionals put every checked deposition from a halide, a carbonyl or RuO4 too far uphill, by about half of its enthalpy's mean size, so a lack of growth, or etching, may be false even where they agree. This model missed our pass mark against published processes (70% of each outcome right, and temperatures within 50 K, better than guessing their median and 75% in order). So did an earlier version, whose cases guided its changes. It ran at its own doses, on flat faces, and is fitted to no case, but wasn't built blind to any. Growth counted, self-limited or not, at any temperature that the paper tried, unless one foreign solid stayed favoured. The figures are rev-vdW-DF2's. Its new cases are too few for a pass. Of 6 processes that grew the metal, it grew it in 3, but all of those are just old cases with one more dose. In 6 that grew an oxide or a nitride, it grew no metal, but nothing else either. For 7 precursors, its temperatures of decomposition were a mean 219 K from the published ones (42% of the absolute temperature; +162 K with its sign), or 120 K (23%; +40 K) if their carbon can become graphite, against 85 K for guessing their median. Many of the published ones are only upper bounds, and one is disputed. On the old cases, which are no test of the changes, it grew the metal in 19 of the 24 that did (RPBE in 4, and rev-vdW-DF2 in 2 if every adsorbate crowds every other), and wrongly in 3 of the 11 that didn't. It was off by 78 K (16%; +58 K) in 18 lowest reported temperatures of growth, against 47 K for guessing, and by 267 K (50%; +255 K) in 8 of decomposition, or 126 K (24%; +37 K) with graphite, against 86 K. Temperatures outside 50 to 650 °C count as those ends, and without graphite 9 of the 15 precursors didn't decompose below 650 °C. Most of the processes that grew the metal burn the ligands of Ru, Rh or Ir, and none confirms the model's growth from a chloride, or of a silicide or an aluminide. The model also missed our pass mark on published processes for Co, Cu, Ni, Pt, W and four nitrides, with no silicide or aluminide among them. They were listed beforehand, but the model was then changed after runs on closely related cycles, and a few weren't calculated. In rev-vdW-DF2 it grew the metal in 13 of 15 that did (7 if every adsorbate crowds every other, and 4 in RPBE), though two of those were only a Cu precursor's own decomposition. The count stayed at 13 until more of nitrogen's steps were added, which made it 14, but that came after these results had been seen, so the gain is no test. It grew the metal in just 2 of 12 more that had been set aside as poorer tests. It grew a conducting nitride in 2 of 10 that did, and only from 450 °C. Of 28 that gave an oxide, another nitride or nothing, it wrongly grew the conductor in 11 (4 with that crowding), and nothing in 14. With O₂ or O₃ as the only co-reactant, all 12 processes of Co, Cu, Ni and W really gave oxides, but it gave the metal in 7. It was off by a mean 122 K (23% of the absolute temperature; +89 K with its sign) in 11 lowest reported temperatures of growth, most of all on the nitrides, against 79 K for guessing their median. In 11 temperatures of decomposition, many only bounds and none on Cu or Ni, it was off by 264 K (51%; +264 K), or 135 K (26%; +84 K) with graphite, against 66 K. Those figures count as 650 °C the 2 that didn't grow below that, and the 7 that didn't decompose (1 with graphite)."], "members": [{"member": "Al(C2H5)3", "note": "The precursor's carbon has no sink in the model's main runs, so any that stays shuts the face, and limits the growth by assumption. A lack of deposition by the precursor alone, or a window's upper end, is therefore no sign that it's stable. In the other limit, if its carbon can also become graphite with no barrier, which may be too easy, the precursor alone still stops up to 650 °C in rev-vdW-DF2. Other residues, or fragments that don't reach bare C, can still shut the face, so that is no sign of stability either. Near or below the simulated amounts of C*, DFT's layers rebuild the face or react, so their saturation is unsure, and a real face may go on reacting.", "rev-vdW-DF2": 0.0, "r²SCAN+rVV10": 0.0, "optB88-vdW": 0.0, "RPBE": 0.0}, {"member": "Al(CH3)2Cl and then H2", "note": "The precursor's carbon has no sink in the model's main runs, so any that stays shuts the face, and limits the growth by assumption. A lack of deposition by the precursor alone, or a window's upper end, is therefore no sign that it's stable. In the other limit, if its carbon can also become graphite with no barrier, which may be too easy, the precursor alone still stops up to 650 °C in rev-vdW-DF2. Other residues, or fragments that don't reach bare C, can still shut the face, so that is no sign of stability either. Up to 400 °C the film is etched as TiCl4 in only some functionals (200 to 250 °C in rev-vdW-DF2; 200 to 250 °C in optB88-vdW), so that may be their error. Near or below the simulated amounts of C*, DFT's layers rebuild the face or react, so their saturation is unsure, and a real face may go on reacting.", "rev-vdW-DF2": 0.0, "r²SCAN+rVV10": 0.0, "optB88-vdW": 0.0, "RPBE": 0.0}, {"member": "Al(CH3)3", "note": "The precursor's carbon has no sink in the model's main runs, so any that stays shuts the face, and limits the growth by assumption. A lack of deposition by the precursor alone, or a window's upper end, is therefore no sign that it's stable. In the other limit, if its carbon can also become graphite with no barrier, which may be too easy, the precursor alone still stops up to 650 °C in rev-vdW-DF2. Other residues, or fragments that don't reach bare C, can still shut the face, so that is no sign of stability either. Near or below the simulated amounts of C*, DFT's layers rebuild the face or react, so their saturation is unsure, and a real face may go on reacting.", "rev-vdW-DF2": 0.0, "r²SCAN+rVV10": 0.0, "optB88-vdW": 0.0, "RPBE": 0.0}, {"member": "Al(CH3)3 and then H2", "note": "The precursor's carbon has no sink in the model's main runs, so any that stays shuts the face, and limits the growth by assumption. A lack of deposition by the precursor alone, or a window's upper end, is therefore no sign that it's stable. In the other limit, if its carbon can also become graphite with no barrier, which may be too easy, the precursor alone still stops up to 650 °C in rev-vdW-DF2. Other residues, or fragments that don't reach bare C, can still shut the face, so that is no sign of stability either. Near or below the simulated amounts of C*, DFT's layers rebuild the face or react, so their saturation is unsure, and a real face may go on reacting.", "rev-vdW-DF2": 0.0, "r²SCAN+rVV10": 0.0, "optB88-vdW": 0.0, "RPBE": 0.0}, {"member": "Al(CH3CH(CH2)CH3)3", "note": "The precursor's carbon has no sink in the model's main runs, so any that stays shuts the face, and limits the growth by assumption. A lack of deposition by the precursor alone, or a window's upper end, is therefore no sign that it's stable. In the other limit, if its carbon can also become graphite with no barrier, which may be too easy, the precursor alone still stops up to 650 °C in rev-vdW-DF2. Other residues, or fragments that don't reach bare C, can still shut the face, so that is no sign of stability either. Near or below the simulated amounts of C*, DFT's layers rebuild the face or react, so their saturation is unsure, and a real face may go on reacting.", "rev-vdW-DF2": 0.0, "r²SCAN+rVV10": 0.0, "optB88-vdW": 0.0, "RPBE": 0.0}, {"member": "Al(N(CH3)2)3 and then H2", "note": "The precursor's carbon has no sink in the model's main runs, so any that stays shuts the face, and limits the growth by assumption. A lack of deposition by the precursor alone, or a window's upper end, is therefore no sign that it's stable. In the other limit, if its carbon can also become graphite with no barrier, which may be too easy, the precursor alone still stops up to 650 °C in rev-vdW-DF2. Other residues, or fragments that don't reach bare C, can still shut the face, so that is no sign of stability either. Near or below the simulated amounts of C* and N*, DFT's layers rebuild the face or react, so their saturation is unsure, and a real face may go on reacting.", "rev-vdW-DF2": 0.0, "r²SCAN+rVV10": 0.0, "optB88-vdW": 0.0, "RPBE": 0.0}, {"member": "AlCl3 and then H2", "note": "The precursor's carbon has no sink in the model's main runs, so any that stays shuts the face, and limits the growth by assumption. A lack of deposition by the precursor alone, or a window's upper end, is therefore no sign that it's stable. In the other limit, if its carbon can also become graphite with no barrier, which may be too easy, the precursor alone still stops up to 650 °C in rev-vdW-DF2. Other residues, or fragments that don't reach bare C, can still shut the face, so that is no sign of stability either. In rev-vdW-DF2 at 325 to 400 °C a dose converts or removes nearly all of the main solid in the one layer within reach, so with a deeper reach it might go on. Near or below the simulated amounts of C* and Cl*, DFT's layers rebuild the face or react, so their saturation is unsure, and a real face may go on reacting.", "rev-vdW-DF2": 0.0, "r²SCAN+rVV10": 0.0, "optB88-vdW": 0.0, "RPBE": 0.0}, {"member": "AlH(CH3)2", "note": "The precursor's carbon has no sink in the model's main runs, so any that stays shuts the face, and limits the growth by assumption. A lack of deposition by the precursor alone, or a window's upper end, is therefore no sign that it's stable. In the other limit, if its carbon can also become graphite with no barrier, which may be too easy, the precursor alone still stops up to 650 °C in rev-vdW-DF2. Other residues, or fragments that don't reach bare C, can still shut the face, so that is no sign of stability either. Near or below the simulated amounts of C* and N*, DFT's layers rebuild the face or react, so their saturation is unsure, and a real face may go on reacting.", "rev-vdW-DF2": 0.0, "r²SCAN+rVV10": 0.0, "optB88-vdW": 0.0, "RPBE": 0.0}, {"member": "AlH3(N(CH3)3)", "note": "The precursor's carbon has no sink in the model's main runs, so any that stays shuts the face, and limits the growth by assumption. A lack of deposition by the precursor alone, or a window's upper end, is therefore no sign that it's stable. In the other limit, if its carbon can also become graphite with no barrier, which may be too easy, the precursor alone still stops up to 650 °C in rev-vdW-DF2. Other residues, or fragments that don't reach bare C, can still shut the face, so that is no sign of stability either. No calculated solid limits how fast AlH3 can leave, so that volatility is assumed. Near or below the simulated amounts of C*, CN* and N*, DFT's layers rebuild the face or react, so their saturation is unsure, and a real face may go on reacting.", "rev-vdW-DF2": 0.0, "r²SCAN+rVV10": 0.0, "optB88-vdW": 0.0, "RPBE": 0.0}, {"member": "AlI3 and then H2", "note": "The precursor's carbon has no sink in the model's main runs, so any that stays shuts the face, and limits the growth by assumption. A lack of deposition by the precursor alone, or a window's upper end, is therefore no sign that it's stable. In the other limit, if its carbon can also become graphite with no barrier, which may be too easy, the precursor alone still stops up to 650 °C in rev-vdW-DF2. Other residues, or fragments that don't reach bare C, can still shut the face, so that is no sign of stability either. In rev-vdW-DF2 at 350 to 400 °C a dose converts or removes nearly all of the main solid in the one layer within reach, so with a deeper reach it might go on. Near or below the simulated amounts of C* and I*, DFT's layers rebuild the face or react, so their saturation is unsure, and a real face may go on reacting.", "rev-vdW-DF2": 0.0, "r²SCAN+rVV10": 0.0, "optB88-vdW": 0.0, "RPBE": 0.0}], "agreement": {"margin": 25.0, "all methods but RPBE": {"on_each_member's_sign": {"agree": 0, "disagree": 0, "too_close_to_tell": 10}, "on_each_pair's_order": {"agree": 0, "disagree": 0, "too_close_to_tell": 45}}, "all methods": {"on_each_member's_sign": {"agree": 0, "disagree": 0, "too_close_to_tell": 10}, "on_each_pair's_order": {"agree": 0, "disagree": 0, "too_close_to_tell": 45}}, "r²SCAN+rVV10 against rev-vdW-DF2": {"on_each_member's_sign": {"agree": 0, "disagree": 0, "too_close_to_tell": 10}, "on_each_pair's_order": {"agree": 0, "disagree": 0, "too_close_to_tell": 45}, "mean_difference": 0.0, "mean_absolute_difference_as_percent_of_the_mean_size": null, "mean_absolute_difference_in_changes_between_members_as_percent_of_their_mean_size": null}, "optB88-vdW against rev-vdW-DF2": {"on_each_member's_sign": {"agree": 0, "disagree": 0, "too_close_to_tell": 10}, "on_each_pair's_order": {"agree": 0, "disagree": 0, "too_close_to_tell": 45}, "mean_difference": 0.0, "mean_absolute_difference_as_percent_of_the_mean_size": null, "mean_absolute_difference_in_changes_between_members_as_percent_of_their_mean_size": null}, "RPBE against rev-vdW-DF2": {"on_each_member's_sign": {"agree": 0, "disagree": 0, "too_close_to_tell": 10}, "on_each_pair's_order": {"agree": 0, "disagree": 0, "too_close_to_tell": 45}, "mean_difference": 0.0, "mean_absolute_difference_as_percent_of_the_mean_size": null, "mean_absolute_difference_in_changes_between_members_as_percent_of_their_mean_size": null}}}]}